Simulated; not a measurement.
{"property": "nucleation of a metal on a surface: a small cluster, flat against heaped", "metal": "Ir", "atoms": 5, "substrate": "α-cristobalite SiO₂(101) with 4.9 NH₂ per nm²", "series": ["Ir clusters on α-cristobalite SiO₂(101) with 4.9 NH₂ per nm², by the number of atoms", "Clusters of 5 atoms on α-cristobalite SiO₂(101) with 4.9 NH₂ per nm², by the metal", "Clusters of 5 Ir atoms, by the substrate"], "slab": "The slab was cut from the bulk crystal, with two sheets of tetrahedra. Its lowest layers are held at the bulk's places, and their cut bonds are capped with H. Its top was annealed with the learned potential PET-MAD-S 1.6, and r²SCAN+rVV10 then chose among several forms. Its cell has 120 atoms. Its top sheet keeps the crystal's tilts. So a structure in which the slab's atoms have moved far can count some of that gain as binding.", "method": "Plane-wave PAW DFT, with a dipole correction, a 2×2 k-mesh and 0.03 eV of Gaussian smearing, from which the energies are extrapolated to none. r²SCAN+rVV10 (cutoff 570 eV) chose the structures. PBEsol (510 eV) and rev-vdW-DF2 (510 eV) relaxed those again wherever they give a value, with no wider search. All are on r²SCAN+rVV10's lattice. In the DFT code each final energy had a search for lower electronic states with collinear spins, which doesn't try every magnetic order. There is no spin–orbit, zero-point or thermal term, and no vibrations were calculated. The free atom is in each method's lowest state, which needn't be the real atom's.", "search": "The learned potentials PET-MAD-S v1.6.0 and PET-OMat-S v1.0.0 (with D3) and a third one relaxed 566 random, grown and altered starts, and any that split or came within 4.3 Å of its periodic image was dropped. r²SCAN+rVV10 at 450 eV on a 1×1 k-mesh shifted off Γ began to relax 21 of their low structures, and went on with 6, of which 4 had the full settings. A potential also chose some of the relaxations' steps, but every structure here ends on DFT's own forces (at most 0.06 eV/Å, or 0.08 in the other relaxed methods).", "definitions": "A cluster is heaped if an atom sits on top of others, or stands over 1.2 Å above one and clearly further from the slab, so an upright one counts. Any other is called flat, and can be tilted, puckered or even three-dimensional. Either may be a saddle. One under which a bond of the slab has parted counts apart, as reacted. Reactions, alloying and defects weren't searched for. But for their difference, the energies are of the lower of flat and heaped, and a positive binding is a gain.", "known_errors": "This method missed our own marks against measurements. In r²SCAN+rVV10, dimers' binding on metals had a median error of 47% (0.09 eV; always guessing the measured median gives 34%), too strong in 6 of 14, with the right sign in 10 of 11 changes over 0.1 eV. Lone atoms' binding, nearly all on metals, had a median error of 26% (0.53 eV; always guessing the measured median gives 15%), too strong in 21 of 26, with the right sign in 48 of 62 changes over 0.1 eV. Whether the flat cluster of six is the lower gave the observed wetting in 50 of 59 pairs, and wrongly said 'wets' in 9 and 'does not wet' in 0, while guessing that metals alone are wetted gets 50. No nitride, silica or passivated face was among these. A search of twice the effort from another seed, on 25 random pairs of this sort, ended over 0.1 eV lower for 8 of 129 structures and as much higher for 1 (by at most 1.2 eV, or 11% of that one's binding against free atoms). It found 6 forms that the first hadn't, and missed 3. With a denser mesh (and a metal one layer thicker) or a wider sheet, the binding per atom of 12 clusters of four against free atoms moved by at most 0.09 eV (2%). Heaped less flat moved by at most 0.11 eV (10% of its mean size), but for one case whose new search missed the lowest heap, by 2.0 eV.", "doubts": ["Some of these results are doubtful; see the notes after them."], "energies_eV": {"heaped less flat, for the whole cluster (positive if flat is lower)": {"r²SCAN+rVV10": -0.49, "PBEsol": -0.24, "rev-vdW-DF2": -0.25}, "binding per atom, against lone adatoms": {"r²SCAN+rVV10": 1.28, "PBEsol": 1.24, "rev-vdW-DF2": 1.33}, "binding of the last atom, against a lone adatom": {"r²SCAN+rVV10": 1.94, "PBEsol": 1.74, "rev-vdW-DF2": 1.74}, "energy per atom over the bulk metal": {"r²SCAN+rVV10": 3.26, "PBEsol": 3.34, "rev-vdW-DF2": 3.16}, "binding per atom, against free atoms": {"r²SCAN+rVV10": 4.32, "PBEsol": 5.04, "rev-vdW-DF2": 4.55}, "binding against two clusters, of 3 and 2 atoms": {"r²SCAN+rVV10": 2.97}}, "agreement_on_the_sign": {"heaped less flat, for the whole cluster (positive if flat is lower)": "all 3 methods agree", "binding per atom, against lone adatoms": "all 3 methods agree"}, "reacted_over_the_lowest_intact_in_r²SCAN+rVV10_eV": -0.93, "structures_in_r²SCAN+rVV10": {"surface_cell_ang": [[12.86, 0.0], [-2.05, 12.69]], "flat": {"shape": "planar", "raised_atoms": 0, "distances_between_neighbours_ang": [2.28, 2.29, 2.35, 2.37, 2.52, 2.53, 3.25], "each_atom's_nearest_in_the_slab_ang": ["O 3.56", "N 2.12", "N 2.10", "O 3.19, H 3.22, H 3.52, N 3.65", "N 2.09"], "heights_over_the_clean_slab's_highest_atom_but_H_ang": [1.45, 1.03, 1.06, 1.54, 0.96], "largest_move_of_a_slab_atom_but_H_ang": 0.32, "bader_charge_e": -0.34, "atoms'_Hirshfeld_moments_muB": [0.0, 0.2, 0.7, 1.6, 0.4], "moment_of_the_cell_muB": 3.0, "highest_filled_and_lowest_empty_level_on_the_mesh_from_the_vacuum_eV": [-4.25, -3.42], "binding_within_the_cluster_lifted_off_and_frozen_eV": 17.27, "binding_of_that_frozen_cluster_to_the_slab_eV": 3.85, "distance_to_its_periodic_image_ang": 8.4, "atoms_from_its_middle_ang": ["Ir -0.69 1.05 0.24", "Ir 1.54 1.42 -0.18", "Ir -0.29 -1.41 -0.14", "Ir 1.96 -0.84 0.33", "Ir -2.51 -0.22 -0.25"], "nearest_slab_atoms_ang": ["N -4.30 0.42 -1.10", "N -0.34 -3.27 -1.13", "N 1.90 3.00 -1.54", "H -4.62 1.19 -0.51", "Si -0.04 -2.23 -2.56", "H 2.91 3.19 -1.44", "H -3.30 -2.45 -1.34", "H -1.28 -3.67 -1.09", "H 1.42 3.88 -1.32", "H -5.10 -0.22 -1.15", "H 0.35 -3.98 -0.88", "Si -3.79 0.96 -2.71", "O 1.37 -1.45 -2.75", "Si 1.55 2.34 -3.15", "O -1.34 -1.43 -3.13", "H 4.94 -0.83 -0.88", "O -2.53 1.96 -2.66", "O 2.40 0.98 -3.31"]}, "heaped": {"shape": "three-dimensional", "raised_atoms": 1, "distances_between_neighbours_ang": [2.41, 2.41, 2.42, 2.42, 2.5, 2.5, 2.51, 2.55], "each_atom's_nearest_in_the_slab_ang": ["N 4.15", "N 2.26, O 2.48", "N 2.15", "N 2.16", "H 3.30"], "heights_over_the_clean_slab's_highest_atom_but_H_ang": [2.86, 0.66, 1.02, 1.31, 1.72], "largest_move_of_a_slab_atom_but_H_ang": 0.38, "bader_charge_e": -0.31, "atoms'_Hirshfeld_moments_muB": [0.5, 0.5, 0.6, 1.1, 2.1], "moment_of_the_cell_muB": 5.0, "highest_filled_and_lowest_empty_level_on_the_mesh_from_the_vacuum_eV": [-3.52, -2.88], "binding_within_the_cluster_lifted_off_and_frozen_eV": 17.79, "binding_of_that_frozen_cluster_to_the_slab_eV": 3.82, "distance_to_its_periodic_image_ang": 9.8, "atoms_from_its_middle_ang": ["Ir -0.47 0.25 1.34", "Ir -1.46 0.46 -0.85", "Ir 0.66 1.53 -0.49", "Ir -0.41 -1.71 -0.20", "Ir 1.67 -0.54 0.20"], "nearest_slab_atoms_ang": ["N 1.86 2.61 -1.92", "N -0.03 -3.46 -1.42", "N -3.59 -0.13 -1.37", "O -2.22 1.27 -3.07", "H 0.82 -3.88 -1.06", "H 2.83 2.55 -1.59", "H 1.62 3.61 -1.90", "H -0.78 -4.15 -1.36", "H -4.21 0.39 -0.75", "H -3.72 -1.12 -1.20", "Si -3.57 0.36 -3.04", "Si 0.17 -2.76 -3.01", "H -2.78 -3.15 -1.65", "Si 1.74 1.86 -3.50", "H 4.46 -0.31 -1.54", "O -1.18 -1.99 -3.45"]}, "reacted": {"shape": "three-dimensional", "distances_between_neighbours_ang": [2.36, 2.41, 2.41, 2.44, 2.44, 2.48, 2.51, 2.61], "each_atom's_nearest_in_the_slab_ang": ["H 3.09, H 3.36, O 3.50", "H 1.58, N 1.98", "N 2.14", "H 3.22", "N 2.18"], "heights_over_the_clean_slab's_highest_atom_but_H_ang": [1.76, 1.46, 1.1, 3.12, 1.12], "slab_bonds_parted": {"H–N": 1}, "largest_move_of_a_slab_atom_but_H_ang": 0.55, "bader_charge_e": 0.29, "atoms'_Hirshfeld_moments_muB": [0.8, 0.0, 0.2, 0.2, -0.2], "moment_of_the_cell_muB": 1.0, "highest_filled_and_lowest_empty_level_on_the_mesh_from_the_vacuum_eV": [-3.83, -3.26], "distance_to_its_periodic_image_ang": 9.6, "atoms_from_its_middle_ang": ["Ir -0.64 1.59 0.05", "Ir -1.70 -0.50 -0.25", "Ir 1.51 0.66 -0.61", "Ir 0.30 -0.20 1.41", "Ir 0.52 -1.54 -0.59"], "nearest_slab_atoms_ang": ["H -2.79 -0.87 0.82", "N -3.10 -0.83 -1.60", "N 2.61 1.83 -2.03", "N 0.50 -3.51 -1.54", "H -4.06 -0.96 -1.28", "H 2.30 2.80 -1.91", "H 3.61 1.82 -1.79", "H -0.44 -3.89 -1.44", "H 1.16 -4.10 -1.05", "H -1.24 4.30 -1.30", "Si -2.90 -0.20 -3.15", "Si 0.87 -3.24 -3.24", "O -1.57 0.73 -3.22", "Si 2.42 1.26 -3.69", "O 2.27 -2.45 -3.23", "O -0.39 -2.39 -3.74"]}}, "lone_adatom": {"binding_against_the_free_atom_eV": {"r²SCAN+rVV10": 3.04, "PBEsol": 3.8, "rev-vdW-DF2": 3.22}, "in_r²SCAN+rVV10": {"each_atom's_nearest_in_the_slab_ang": ["N 2.04, N 2.11"], "heights_over_the_clean_slab's_highest_atom_but_H_ang": [0.09], "largest_move_of_a_slab_atom_but_H_ang": 0.74, "bader_charge_e": -0.22, "atoms'_Hirshfeld_moments_muB": [1.0], "moment_of_the_cell_muB": 1.0, "highest_filled_and_lowest_empty_level_on_the_mesh_from_the_vacuum_eV": [-3.87, -2.85]}}, "free_atom's_unpaired_electrons": {"r²SCAN+rVV10": 3.0, "PBEsol": 3.0, "rev-vdW-DF2": 3.0, "HSE06+D3(BJ)": 3.0}, "bulk_metal_cohesive_energy_eV": {"r²SCAN+rVV10": 7.58, "PBEsol": 8.38, "rev-vdW-DF2": 7.71}, "clean_slab_in_r²SCAN+rVV10": {"band_edges_from_the_vacuum_on_a_2x2_mesh_through_Gamma_eV": [-5.94, -0.5]}, "other_runs": "Those of the lone adatom, the clean slab and the other references are in this pair's record of two atoms, and each smaller cluster's in its own.", "notes_on_the_results": {"doubts": ["Under the flat cluster of 4, a slab atom over 4.5 Å away moved by 1.2 Å, so its energy may include a change of the surface itself.", "Under the heaped cluster of 4, a slab atom over 4.5 Å away moved by 1.1 Å, so its energy may include a change of the surface itself.", "Under the flat cluster, a slab atom over 4.5 Å away moved by 0.8 Å, so its energy may include a change of the surface itself.", "Under the heaped cluster, a slab atom over 4.5 Å away moved by 1.4 Å, so its energy may include a change of the surface itself.", "With 2, 4 and 5 Ir a reacted structure lies lower in r²SCAN+rVV10, so the intact ones that the energies use are only metastable."]}, "run_times": ["relaxations with a learned potential, and not DFT, 5 runs (125 atoms): 1 to 38 s each on one shared H100.", "search for a cluster's structures on the learned potential PET-MAD-S v1.6.0 (125 atoms): 1,782 s on 8 vCPUs (AMD EPYC).", "search for a cluster's structures on the learned potential PET-OMat-S v1.0.0 (125 atoms): 1,618 s on 8 vCPUs (AMD EPYC).", "r²SCAN+rVV10 points of a first look at a cluster, in the DFT code, 11 runs (125 atoms): 250 to 677 s each on 8 vCPUs (AMD EPYC, AMD EPYC 9755, Intel Xeon).", "r²SCAN+rVV10 points of a first look at a cluster (first steps chosen on PET-MAD-S v1.6.0, corrected to them), in the DFT code, 3 runs (125 atoms): 274 to 524 s each on 8 vCPUs (AMD EPYC, AMD EPYC 9755, Intel Xeon).", "r²SCAN+rVV10 points of a first look at a cluster (first steps chosen on PET-OMat-S v1.0.0, corrected to them), in the DFT code, 7 runs (125 atoms): 316 to 610 s each on 8 vCPUs (AMD EPYC 9755, Intel Xeon).", "r²SCAN+rVV10 points that relax a cluster (first steps chosen on PET-OMat-S v1.0.0, corrected to them), in the DFT code (125 atoms): 534 s on 8 vCPUs (Intel Xeon).", "r²SCAN+rVV10 points that relax a cluster, in the DFT code, 5 runs (125 atoms): 279 to 512 s each on 8 vCPUs (AMD EPYC, AMD EPYC 9755, Intel Xeon).", "r²SCAN+rVV10 points that relax a cluster, with the search for lower states (first steps chosen on PET-OMat-S v1.0.0, corrected to them), in the DFT code (125 atoms): 1,879 s on 16 vCPUs (Intel Xeon 6975P-C).", "r²SCAN+rVV10 points that relax a cluster, with the search for lower states, in the DFT code, 3 runs (125 atoms): 764 to 1,689 s each on 16 vCPUs (Intel Xeon, Intel Xeon Platinum 8488C).", "PBEsol points that relax a cluster, with the search for lower states (first steps chosen on PET-OMat-S v1.0.0, corrected to them), in the DFT code (125 atoms): 497 s on 16 vCPUs (Intel Xeon).", "rev-vdW-DF2 points that relax a cluster, with the search for lower states (first steps chosen on PET-OMat-S v1.0.0, corrected to them), in the DFT code (125 atoms): 396 s on 16 vCPUs (AMD EPYC).", "r²SCAN+rVV10 single points of a cluster lifted off its slab, with the search for lower states, in the DFT code, 2 runs (5 atoms): 792 to 1,333 s each on 8 vCPUs (Intel Xeon).", "PBEsol points that relax a cluster, with the search for lower states, in the DFT code (125 atoms): 813 s on 16 vCPUs (Intel Xeon 6975P-C).", "rev-vdW-DF2 points that relax a cluster, with the search for lower states, in the DFT code (125 atoms): 299 s on 16 vCPUs (AMD EPYC)."]}